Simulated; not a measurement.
{"series": "On Cu(111) with an adatom, one Cu atom takes 2 Cl and then one N₂H₄ after another", "what_changes": "their number", "about": "These values are gathered from the members' own records, and the series may have further members that aren't given here. A pair of members is compared in the methods that have both. The methods disagree on it if two put it in opposite orders, each by more than any stated margin, and it's otherwise too close to tell if one is within that margin. Signs are counted likewise. A percentage is null where the mean size is within the margin. Agreement between methods doesn't show that they're right.", "quantities": [{"quantity": "the energy of the whole removal from this site, in eV", "methods_and_checks": ["A model of a step in thermal atomic layer etching. Materials and reagents are varied systematically, so this pair needn't be a known or workable etch. Each value is the energy of its equation's right side less the left, so a large positive one is a very unfavourable step. What isn't in square brackets is a gas. Each gas is the one written molecule, though some would condense or form dimers, as those of Al and Ga do strongly. Plane-wave PAW DFT, with no zero-point terms. Learned potentials proposed the structures, r²SCAN+rVV10 converged them, and any other method is a single point on those. RPBE has no dispersion term, so can put a state that dispersion binds, as it does a large adsorbed molecule, far too high. This sort of step hasn't been checked against measurements on surfaces."], "members": [{"member": "1", "note": "[surface] + 2 HCl + N₂H₄ → [flat surface] + CuCl₂(N₂H₄) + H₂.", "r²SCAN+rVV10": -0.99, "rev-vdW-DF2": -0.73, "RPBE": -0.71}, {"member": "2", "note": "[surface] + 2 HCl + 2 N₂H₄ → [flat surface] + CuCl₂(N₂H₄)₂ + H₂.", "r²SCAN+rVV10": -2.17, "rev-vdW-DF2": -1.74, "RPBE": -1.35}], "agreement": {"margin": 0.03, "all methods but RPBE": {"on_each_member's_sign": {"agree": 2, "disagree": 0}, "on_each_pair's_order": {"agree": 1, "disagree": 0}}, "all methods": {"on_each_member's_sign": {"agree": 2, "disagree": 0}, "on_each_pair's_order": {"agree": 1, "disagree": 0}}, "rev-vdW-DF2 against r²SCAN+rVV10": {"on_each_member's_sign": {"agree": 2, "disagree": 0}, "on_each_pair's_order": {"agree": 1, "disagree": 0}, "mean_difference": 0.345, "mean_absolute_difference_as_percent_of_the_mean_size": 21.8, "mean_absolute_difference_in_changes_between_members_as_percent_of_their_mean_size": 14.4}, "RPBE against r²SCAN+rVV10": {"on_each_member's_sign": {"agree": 2, "disagree": 0}, "on_each_pair's_order": {"agree": 1, "disagree": 0}, "mean_difference": 0.55, "mean_absolute_difference_as_percent_of_the_mean_size": 34.8, "mean_absolute_difference_in_changes_between_members_as_percent_of_their_mean_size": 45.8}}}, {"quantity": "the energy of the whole removal from the bulk crystal, in eV", "methods_and_checks": ["A model of a step in thermal atomic layer etching. Materials and reagents are varied systematically, so this pair needn't be a known or workable etch. Each value is the energy of its equation's right side less the left, so a large positive one is a very unfavourable step. What isn't in square brackets is a gas. Each gas is the one written molecule, though some would condense or form dimers, as those of Al and Ga do strongly. Plane-wave PAW DFT, with no zero-point terms. Learned potentials proposed the structures, r²SCAN+rVV10 converged them, and any other method is a single point on those. RPBE has no dispersion term, so can put a state that dispersion binds, as it does a large adsorbed molecule, far too high. This sort of step hasn't been checked against measurements on surfaces."], "members": [{"member": "1", "note": "[Cu's share of the crystal] + 2 HCl + N₂H₄ → CuCl₂(N₂H₄) + H₂.", "r²SCAN+rVV10": -0.02, "rev-vdW-DF2": 0.09, "RPBE": 0.01}, {"member": "2", "note": "[Cu's share of the crystal] + 2 HCl + 2 N₂H₄ → CuCl₂(N₂H₄)₂ + H₂.", "r²SCAN+rVV10": -1.2, "rev-vdW-DF2": -0.91, "RPBE": -0.63}], "agreement": {"margin": 0.03, "all methods but RPBE": {"on_each_member's_sign": {"agree": 1, "disagree": 0, "too_close_to_tell": 1}, "on_each_pair's_order": {"agree": 1, "disagree": 0}}, "all methods": {"on_each_member's_sign": {"agree": 1, "disagree": 0, "too_close_to_tell": 1}, "on_each_pair's_order": {"agree": 1, "disagree": 0}}, "rev-vdW-DF2 against r²SCAN+rVV10": {"on_each_member's_sign": {"agree": 1, "disagree": 0, "too_close_to_tell": 1}, "on_each_pair's_order": {"agree": 1, "disagree": 0}, "mean_difference": 0.2, "mean_absolute_difference_as_percent_of_the_mean_size": 32.8, "mean_absolute_difference_in_changes_between_members_as_percent_of_their_mean_size": 15.3}, "RPBE against r²SCAN+rVV10": {"on_each_member's_sign": {"agree": 1, "disagree": 0, "too_close_to_tell": 1}, "on_each_pair's_order": {"agree": 1, "disagree": 0}, "mean_difference": 0.3, "mean_absolute_difference_as_percent_of_the_mean_size": 49.2, "mean_absolute_difference_in_changes_between_members_as_percent_of_their_mean_size": 45.8}}}]}